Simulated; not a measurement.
{"subject": "a clean grain boundary", "material": "TaN (WC type)", "boundary": "(32-51) twin boundary", "method": "Plane-wave PAW DFT in our DFT code, at 0 K, without vibrations or spin–orbit coupling. The cell is a periodic bicrystal of 92 atoms, with two equivalent boundaries about 14 Å apart. r²SCAN relaxed its atoms (to 0.01 eV/Å, from a shaken start in place of the program's test for saddles) and its third vector, with the other two held at r²SCAN's bulk lattice. The boundary's energy is the bicrystal's excess over the perfect crystal, on the same k-points in the plane. The work of separation is the energy to part one boundary into two faces in the same repeat, so it has no plastic work and no larger reconstruction. The faces are as the cut leaves them, and may keep part of the boundary. r²SCAN relaxed the faces on a coarser mesh, and their energy is on the bicrystal's. The values in PBEsol and RPBE are single points on r²SCAN's structures, scaled evenly to each method's own bulk volume. The bicrystal's mesh has 92 k-points, a Gaussian smearing of 0.15 eV is extrapolated to none, and the smooth cutoff's middle is 510 eV in r²SCAN, 480 eV in PBEsol and 480 eV in RPBE. The search for lower electronic states was on for these energies.", "search": "Potentials only proposed the structures. 1,431 trials, many with annealing, varied the grains' slide and the boundary's number of atoms, in repeats of up to 2 coincidence cells, at the crystal's own composition. Most ran on the learned potential NEP89, and the learned potential PET-MAD ranked the best. The first two searches, which were independent, ended on the same energy. r²SCAN relaxed 5 candidates, and this is the lowest that ended soundly, or the simplest within 0.003 J/m² plus 0.7% of it. The cut is the weakest that the potential found among 74 flat and wavy ones, with the two weakest compared in r²SCAN.", "lab_check": "Our energies of conducting compounds' boundaries have no lab check, as we found no usable measurement.", "our_tests": "These are of samples from all our crystals. Of 62 boundaries searched again, about three times as long and from other seeds, 4 fell by 3 to 5% in energy and no other by over 1%. In 30, grains 1.7 times as thick changed the energy by 1.3% on average (at most 6.5%), and the excess volume by 0.03 Å (10% of its mean). Relaxing 13 again, with no symmetry and the program's own tolerances and test for saddles, left 12 within 0.5%, while one grain of the other transformed. On six, VASP's r²SCAN was within 3% of our DFT code's in the work of separation, and in the energy within 4%, or 0.003 J/m² for a twin of 0.02.", "doubts": ["Its work of separation is an upper bound, as a larger repeat or a further search may find a weaker cut."], "geometry": {"relation": "The upper grain is the lower one turned by 180° about the boundary's normal.", "disorientation_deg": 52, "lower_grain's_directions": {"x": "[1-10-1]"}, "r²SCAN_lattice_constants_A": [2.937, 2.937, 2.885], "in_series": ["twins by 180° about the boundary's normal"]}, "boundary_energy_J_m2": {"r²SCAN": 2.971, "PBEsol": 2.974, "RPBE": 2.548}, "work_of_separation_J_m2": {"r²SCAN": 3.75, "PBEsol": 4.01, "RPBE": 2.84}, "agreement": "The methods agree on the sign of the boundary's energy, and span 14% of r²SCAN's value. The methods agree on the sign of the work of separation, and span 31% of r²SCAN's value.", "r²SCAN_plain_faces": {"about": "r²SCAN relaxed the perfect crystal's slab, 14 Å thick or more and in its smallest repeat, at the flat cut on this plane that the potential found weakest. Where the grains' planes differ, it's the mean of their two slabs. The work to those faces is the work of that cleaving less the boundary's energy.", "work_of_cleaving_the_perfect_crystal_J_m2": 6.73, "work_of_separation_to_those_faces_J_m2": 3.76}, "r²SCAN_form": {"about": "A bond joins unlike atoms within 2.78 Å, so any between like atoms go uncounted. An atom is disturbed if its nearest shells, of twelve or more atoms, lie, as a root mean square, over a tenth of the shortest bond from their places in either grain. A hole's radius is the distance from its middle to the nearest nucleus. Counts are for one boundary.", "excess_volume_A3_per_A2": 0.42, "repeat_in_coincidence_cells": 1, "repeat's_area_A2": 37.7, "the_boundary's_plane_is": "no mirror or glide plane", "disturbed_atoms_per_nm2": 53.1, "net_bonds_missing_per_nm2": 18.6, "bonds_cut_in_separation_per_nm2": 23.9, "shortest_distances_A": {"bicrystal": {"N–N": 2.59, "N–Ta": 2.0, "Ta–Ta": 2.71}, "bulk": {"N–N": 2.88, "N–Ta": 2.23, "Ta–Ta": 2.88}}, "roomiest_hole's_radius_A": {"bicrystal": 2.1, "bulk": 1.84}}, "r²SCAN_sites": {"about": "The 12 most disturbed of the boundary's unlike sites, and then the bulk's.", "columns": ["element", "height_over_the_boundary_A", "in_each_repeat", "bonds", "shortest_bond_A", "mean_bond_A", "voronoi_volume_A3", "bader_charge_e"], "rows": [["N", -0.9, 1, 5, 2.09, 2.17, 10.9, -1.61], ["N", 0.24, 1, 4, 2.1, 2.15, 13.4, -1.6], ["Ta", 0.82, 1, 4, 2.11, 2.16, 12.7, 1.3], ["Ta", -0.46, 1, 4, 2.0, 2.13, 12.3, 1.35], ["N", 1.11, 1, 5, 2.0, 2.09, 9.9, -1.68], ["Ta", -0.62, 1, 5, 2.09, 2.28, 13.8, 1.57], ["Ta", 1.08, 1, 6, 2.15, 2.25, 12.0, 1.72], ["N", -1.4, 1, 5, 2.09, 2.18, 12.0, -1.67], ["Ta", -1.44, 1, 5, 2.1, 2.18, 11.4, 1.58], ["N", 1.37, 1, 5, 2.16, 2.2, 11.9, -1.65], ["N", -1.96, 1, 6, 2.16, 2.23, 10.8, -1.65], ["N", 2.0, 1, 5, 2.16, 2.2, 12.0, -1.66], ["Ta", "bulk", null, 6, 2.23, 2.23, 10.8, 1.66], ["N", "bulk", null, 6, 2.23, 2.23, 10.8, -1.66]]}, "r²SCAN_other_forms": [{"repeat_in_coincidence_cells": 2, "boundary_energy_J_m2": 3.276, "excess_volume_A3_per_A2": 0.62}, {"repeat_in_coincidence_cells": 1, "boundary_energy_J_m2": 3.36, "excess_volume_A3_per_A2": 0.5}], "r²SCAN_structure": {"about": "The relaxed bicrystal, in Cartesian Å. One boundary lies at z = 13.57, and the other at about 0.", "cell": [[5.847, 0.0, 0.0], [0.634, 6.443, 0.0], [0.0, 0.0, 27.135]], "atoms": ["N 5.16 3.13 0.24", "Ta 5.92 1.22 0.82", "Ta 5.14 5.14 1.08", "N 3.89 0.76 1.11", "N 2.99 4.68 1.37", "Ta 3.78 2.72 1.90", "N 1.65 2.17 2.00", "Ta 2.37 0.18 2.41", "N 0.79 6.21 2.49", "Ta 1.55 4.19 2.90", "N 5.25 3.83 3.05", "Ta 6.01 1.76 3.58", "N 3.81 1.36 3.70", "Ta 5.21 5.76 4.10", "N 3.01 5.35 4.21", "Ta 3.78 3.32 4.70", "N 1.59 2.92 4.80", "Ta 2.36 0.87 5.28", "N 0.17 0.46 5.37", "Ta 1.57 4.87 5.83", "N 5.24 4.47 5.93", "Ta 6.00 2.43 6.42", "N 3.81 2.02 6.52", "Ta 5.21 6.43 6.98", "N 3.02 6.02 7.08", "Ta 3.78 3.99 7.55", "N 1.60 3.58 7.66", "Ta 2.36 1.54 8.14", "N 0.18 1.14 8.23", "Ta 1.57 5.54 8.70", "N 5.24 5.14 8.79", "Ta 6.00 3.09 9.28", "N 3.80 2.68 9.38", "Ta 4.57 0.66 9.86", "N 2.39 0.27 9.92", "Ta 3.78 4.65 10.37", "N 1.58 4.25 10.53", "Ta 2.40 2.19 11.03", "N 0.21 1.80 11.13", "Ta 1.52 6.24 11.58", "N 5.21 5.84 11.61", "Ta 6.01 3.78 12.13", "N 3.92 3.35 12.17", "N 2.38 0.82 12.67", "Ta 4.40 1.30 12.95", "Ta 3.74 5.20 13.11", "N 1.33 3.32 13.81", "Ta 0.56 5.22 14.38", "Ta 1.34 1.30 14.65", "N 2.60 5.68 14.68", "N 3.49 1.76 14.94", "Ta 2.70 3.72 15.47", "N 4.83 4.27 15.57", "Ta 4.12 6.26 15.98", "N 5.69 0.23 16.06", "Ta 4.93 2.25 16.47", "N 1.23 2.62 16.61", "Ta 0.47 4.68 17.15", "N 2.67 5.09 17.27", "Ta 1.27 0.69 17.67", "N 3.47 1.10 17.78", "Ta 2.70 3.12 18.27", "N 4.89 3.52 18.36", "Ta 4.12 5.57 18.84", "N 6.31 5.98 18.94", "Ta 4.91 1.57 19.39", "N 1.25 1.97 19.50", "Ta 0.48 4.01 19.99", "N 2.67 4.42 20.09", "Ta 1.27 0.01 20.55", "N 3.46 0.42 20.64", "Ta 2.70 2.46 21.12", "N 4.89 2.86 21.22", "Ta 4.12 4.90 21.70", "N 6.31 5.31 21.80", "Ta 4.91 0.90 22.26", "N 1.24 1.30 22.35", "Ta 0.48 3.35 22.85", "N 2.68 3.76 22.95", "Ta 1.91 5.78 23.43", "N 4.09 6.18 23.49", "Ta 2.70 1.79 23.94", "N 4.90 2.19 24.10", "Ta 4.08 4.25 24.60", "N 6.28 4.65 24.69", "Ta 4.96 0.21 25.14", "N 1.27 0.61 25.17", "Ta 0.47 2.66 25.69", "N 2.56 3.09 25.73", "N 4.10 5.62 26.24", "Ta 2.08 5.14 26.52", "Ta 2.75 1.24 26.68"]}, "notes_on_the_results": {"doubts": ["In r²SCAN, PBEsol and RPBE the cleaved cell is spin-polarised."]}, "run_times": ["search for the boundary's low forms, on the learned potential NEP89 (in LAMMPS) and the learned potential PET-MAD, 2 runs: 959 to 994 s each on 16 vCPUs (AMD EPYC).", "r²SCAN relaxation of the bulk, in our DFT code (2 atoms): 33 s on 16 vCPUs (AMD EPYC).", "r²SCAN relaxation of one form of the boundary, with single points of it and of the perfect crystal, in our DFT code, 4 runs (84 to 92 atoms): 1,014 to 2,319 s each on 16 vCPUs (AMD EPYC, Intel Xeon, Intel Xeon 6975P-C).", "r²SCAN relaxation of one form of the boundary, with single points of it and of the perfect crystal, in our DFT code (168 atoms): 969 s on 32 vCPUs (AMD EPYC).", "r²SCAN single points of the bicrystal and the perfect crystal, in our DFT code, 2 runs (84 to 92 atoms): 1,706 to 2,843 s each on 16 vCPUs (AMD EPYC, Intel Xeon).", "search for the weakest cut, on the learned potential PET-MAD (92 atoms): 99 s on 16 vCPUs (AMD EPYC).", "r²SCAN relaxation and single point of the cleaved cell, in our DFT code, 2 runs (92 atoms): 5,068 to 9,047 s each on 32 vCPUs (AMD EPYC 9755, Intel Xeon).", "PBEsol relaxation of the bulk, in our DFT code (2 atoms): 27 s on 16 vCPUs (AMD EPYC).", "PBEsol single points of the bicrystal and the perfect crystal, in our DFT code (92 atoms): 1,865 s on 16 vCPUs (Intel Xeon).", "PBEsol single point of the cleaved cell, in our DFT code (92 atoms): 41 s on one H100.", "RPBE relaxation of the bulk, in our DFT code (2 atoms): 26 s on 16 vCPUs (AMD EPYC).", "RPBE single points of the bicrystal and the perfect crystal, in our DFT code (92 atoms): 863 s on 16 vCPUs (AMD EPYC).", "RPBE single point of the cleaved cell, in our DFT code (92 atoms): 44 s on one H100.", "r²SCAN single points of the bicrystal and the perfect crystal, in our DFT code, in which at least one calculation stopped for want of memory: 4,681 s on 32 vCPUs (Intel Xeon).", "r²SCAN single points of the bicrystal and the perfect crystal, in our DFT code (168 atoms): 352 s on one H100.", "search for the perfect crystal's weakest flat cut, on the learned potential PET-MAD (50 atoms): 28 s on 8 vCPUs (AMD EPYC).", "r²SCAN relaxation and single point of the cleaved cell, in our DFT code (50 atoms): 6,939 s on 16 vCPUs (Intel Xeon)."]}